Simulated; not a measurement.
{"material": "Pm-3m Pd₃Sn(100) on Cmcm Ta₃N₅(001)", "family": "metals on semiconductors and insulators", "design": {"substrate": "Ta3N5", "film": "Pd3Sn", "fit": 1}, "method": "One abrupt interface between two stoichiometric slabs in vacuum, at 0 K, with the film strained to the substrate. Indices are on the axes of each space group's standard setting. Each crystal was relaxed beforehand in r²SCAN+rVV10 in VASP. The learned potential PET-MAD ranked its faces and endings, and with D3 chose the arrangement, and but for magnetic metals and some other magnets set the film's thinning and inner displacements and each slab's far face, which DFT holds as they are. r²SCAN+rVV10 in our DFT code (PAW, 480 eV, dipole correction) relaxed up to 6 Å on each side of the interface, and the same atoms of each slab alone, for up to three pairs of endings. The values are those of the pair with the highest work of separation less the cost of its two cuts, which is the potential's less what the bare slabs gain in DFT. Band edges are those of the unstrained bulk crystals in HSE06, plus any spin–orbit shift from r²SCAN in VASP, lined up by the atoms' potentials in each slab's middle, and followed to the interface along any field there.", "check_against_measurements": {"summary": "The barriers were compared with published measurements on 249 pairs, whatever face was measured and with a pair's two barriers related by its measured gap, and were 0.45 eV off for electrons and 0.53 for holes (root mean square), with the largest misses on wide gaps. Their differences between two substrates under one metal beat predicting none, though for electrons only narrowly without the gaps of over 5 eV, but those between two metals on one substrate didn't: they were 0.44 eV off against 0.38, though 70% of those measured at 0.2 eV or more had the right sign. The works were compared with those of 62 pairs, mostly from liquid drops on ceramics or glass and then raised by 28% (the median by which the solid metals' calculated surface energies exceed their liquids' measured surface tensions), and were 0.76 J/m² too high on average, most of all on nitrides, SiC and diamond, and their differences were worse than predicting none (1.04 against 0.54 J/m²). The dipole is unchecked. Where two metals' barriers were calculated to differ by 0.65 eV or more, the measured difference was typically a third of that, so a ranking of metals is the calculation's, and may not hold in real contacts. The 25 electron barriers that were calculated at 0.6 eV or less, with 1.5 eV or more for holes, were 0.5 eV too low on average. About a fifth of the library was added after this comparison: most of its magnets, ordered alloys and semimetals, every crystal of over 24 atoms, and those with Pr, Nd or a noble gas. Eleven electron barriers with those metals, seven of them Cr's, were then 0.77 eV off, or 0.43 without Cr on BN, which was 2.2 eV too low. Three more were stopped unfinished.", "properties": {"electron barrier": {"bar": "missed, with an error in a change of substrate of 0.63 eV, against a bar of 0.40 and 1.31 for predicting no change", "least_change_taken_as_resolved": "0.65 eV"}, "hole barrier": {"bar": "missed, with an error in a change of substrate of 0.80 eV, against a bar of 0.40 and 1.71 for predicting no change", "least_change_taken_as_resolved": "0.8 eV"}}, "failed": {"a barrier's change between two metals on one substrate": "an error of 0.44 eV, against a bar of 0.40 and 0.38 for predicting no change", "work of separation": "an error in a change of 1.04 J/m², against a bar of 0.45 and 0.54 for predicting no change"}}, "known_limit": "Against measurements of liquid metals on crystals with a gap, this method's works of separation did worse than predicting no change. They are those of ideal, clean faces, and can be many times the measured ones, above all on diamond, SiC and nitrides. Our DFT code often warns that a k-mesh, which is shifted off Γ, lacks the crystal's symmetry. For 107 bulk crystals with that warning, the HSE06 gaps were within 0.1 eV of VASP's. Its effect on the slabs is untested.", "warnings": ["Nothing tests how far the two crystals would react in time, or whether this interface could be grown. Other faces, endings or oxygen contents can give very different values."], "substrate": {"formula": "Ta3N5", "space_group": "Cmcm", "lattice_lengths_A": [3.874, 10.24, 10.272], "face": "(001)", "cells_in_the_ending": 1, "outer_planes_before_relaxing": "TaN, N at 0.6 Å, TaN at 2.0 Å", "on_the_relaxed_bare_face": "each element's outermost atom lies at a depth of 0.0 Å for N and 0.2 Å for Ta", "hse06_gap_eV": 2.24, "r2scan_rvv10_gap_without_spin_orbit_coupling_eV": 1.58, "spin_orbit_coupling_included": true, "bare_ionisation_energy_eV": 5.39, "bare_electron_affinity_eV": 3.15}, "film": {"formula": "Pd3Sn", "space_group": "Pm-3m", "lattice_lengths_A": [3.993, 3.993, 3.993], "face": "(100)", "cells_in_the_ending": 1, "outer_planes_before_relaxing": "Pd₂, PdSn at 2.0 Å", "on_the_relaxed_bare_face": "each element's outermost atom lies at a depth of 0.0 Å for Pd and 1.9 Å for Sn", "note": "The lattice lengths are the unstrained crystal's, and the bare levels the strained film's.", "bare_work_function_eV": 4.99}, "fit": "5 cells of Pd₃Sn(100) on 4 of Ta₃N₅(001), with [010] along [100], in 79.3 Å² and 220 atoms; the film is strained by +2.6% and −3.0% in the plane and +0.6% along its normal", "values": {"electron_barrier_eV": 0.97, "hole_barrier_eV": 1.27, "work_of_separation_J_per_m2": 1.97, "shortest_distance_across_A": 2.09, "interface_dipole_eV": 0.87}, "standard_errors": {}, "definitions": {"electron_barrier_eV": "The substrate's conduction edge less the Fermi level.", "hole_barrier_eV": "The Fermi level less the substrate's valence edge.", "work_of_separation_J_per_m2": "The energy to part the interface into two relaxed slabs, with the film still strained.", "shortest_distance_across_A": "The shortest distance between an atom of the substrate and one of the film.", "interface_dipole_eV": "How far joining raises the film's levels against the substrate's, from where a common vacuum level puts them."}, "search": ["the learned potential PET-MAD, with D3's dispersion, relaxed 32 placings of 2 pairs of endings, and has a work of separation of 2.04 J/m² for this one", "Ta₃N₅ ends, before relaxing and in one cell of its face, in TaN, N at 0.6 Å, TaN at 2.0 Å", "Pd₃Sn ends, before relaxing and in one cell of its face, in Pd₂, PdSn at 2.0 Å"], "other_endings": ["in the same DFT with Pd₃Sn ending in PdSn, Pd₂ at 2.0 Å, which ranks 0.69 J/m² behind: electron barrier 0.79 eV, hole barrier 1.45 eV, dipole +0.27 eV and work of separation 1.26 J/m², with a bare work function of 4.21 eV for Pd₃Sn and Pd–N nearest across (its joined cell's furthest atom, of Pd, moved 0.42 Å)"], "bonding": "shortest distance across 2.09 Å (Pd–N, the film's atom first); contacts within 1.17 times their covalent radii and 0.7 Å of both atoms' shortest: Pd–N 7.6 per nm² at 2.09–2.39 Å, Pd–Ta 8.8 per nm² at 2.51–2.92 Å", "structure": {"cell_A": [[3.874, 0.0, 0.0], [0.0, 20.481, 0.0], [0.0, 0.0, 50.4]], "symbols": "Ta N N Ta N N N Ta Ta N N Ta N N N Ta Ta N N Ta N N N Ta Ta N N Ta N N N Ta Ta N N Ta N N N Ta Ta N N Ta N N N Ta Ta N N Ta N N N Ta Ta N N Ta N N N Ta Ta N N Ta N N N Ta Ta N N Ta N N N Ta Ta N N Ta N N N Ta Ta N N Ta N N N Ta Ta N N Ta N N N Ta Ta N N Ta N N N Ta Ta N N Ta N N N Ta Ta N N Ta N N N Ta Ta N N Ta N N N Ta Ta N N Ta N N N Ta Ta N N Ta N N N Ta Ta N N Ta N N N Ta Pd Sn Pd Pd Pd Sn Pd Pd Pd Sn Pd Pd Pd Sn Pd Pd Pd Sn Pd Pd Pd Sn Pd Pd Pd Sn Pd Pd Pd Sn Pd Pd Pd Sn Pd Pd Pd Sn Pd Pd Pd Sn Pd Pd Pd Sn Pd Pd Pd Sn Pd Pd Pd Sn Pd Pd Pd Sn Pd Pd", "substrate_atoms": 160, "positions_from_the_learned_potential_A": [[3.87, 11.7, 7.3], [1.93, 12.26, 7.03], [1.94, 15.06, 7.75], [1.94, 13.48, 8.86], [3.87, 12.75, 8.97], [1.94, 14.9, 10.36], [1.94, 12.23, 10.77], [0.0, 11.62, 10.96], [1.94, 13.99, 12.18], [0.0, 13.4, 12.32], [0.0, 10.72, 12.78], [0.0, 12.26, 14.13], [1.94, 12.93, 14.13], [0.0, 10.72, 15.47], [0.0, 13.4, 15.94], [1.94, 13.99, 16.08], [3.87, 11.61, 17.31], [1.94, 12.2, 17.45], [1.94, 14.88, 17.92], [1.94, 13.34, 19.26], [0.0, 12.67, 19.26], [1.94, 14.88, 20.61], [1.94, 12.2, 21.08], [3.87, 11.61, 21.22], [1.94, 13.99, 22.45], [0.0, 13.4, 22.59], [0.0, 10.72, 23.06], [0.0, 12.26, 24.4], [1.94, 12.93, 24.4], [0.0, 10.72, 25.74], [0.0, 13.4, 26.21], [1.94, 13.99, 26.35], [0.0, 11.62, 27.59], [1.94, 12.23, 27.76], [1.94, 14.9, 28.19], [1.94, 13.46, 29.66], [0.0, 12.72, 29.56], [1.93, 15.0, 30.89], [1.94, 12.18, 31.33], [0.0, 11.6, 31.28], [1.93, 16.82, 7.3], [3.87, 17.38, 7.03], [3.87, 20.18, 7.75], [3.87, 18.6, 8.86], [1.94, 17.87, 8.97], [0.0, 20.02, 10.36], [3.87, 17.35, 10.77], [1.94, 16.74, 10.96], [0.0, 19.11, 12.18], [1.94, 18.52, 12.32], [1.94, 15.84, 12.78], [1.94, 17.38, 14.13], [0.0, 18.05, 14.13], [1.94, 15.84, 15.47], [1.94, 18.52, 15.94], [0.0, 19.11, 16.08], [1.94, 16.73, 17.31], [0.0, 17.32, 17.45], [3.87, 20.0, 17.92], [3.87, 18.46, 19.26], [1.94, 17.79, 19.26], [3.87, 20.0, 20.61], [0.0, 17.32, 21.08], [1.94, 16.73, 21.22], [0.0, 19.11, 22.45], [1.94, 18.52, 22.59], [1.94, 15.84, 23.06], [1.94, 17.38, 24.4], [0.0, 18.05, 24.4], [1.94, 15.84, 25.74], [1.94, 18.52, 26.21], [0.0, 19.11, 26.35], [1.94, 16.74, 27.57], [3.87, 17.34, 27.71], [0.01, 20.02, 28.15], [3.87, 18.53, 29.57], [1.94, 17.83, 29.5], [3.86, 20.07, 30.77], [3.87, 17.38, 31.32], [1.93, 16.81, 31.28], [3.87, 1.46, 7.3], [1.93, 2.02, 7.03], [1.94, 4.82, 7.75], [1.94, 3.24, 8.86], [3.87, 2.51, 8.97], [1.94, 4.66, 10.36], [1.94, 1.99, 10.77], [0.0, 1.38, 10.96], [1.94, 3.75, 12.18], [0.0, 3.16, 12.32], [0.0, 0.48, 12.78], [0.0, 2.02, 14.13], [1.94, 2.69, 14.13], [0.0, 0.48, 15.47], [0.0, 3.16, 15.94], [1.94, 3.75, 16.08], [3.87, 1.37, 17.31], [1.94, 1.96, 17.45], [1.94, 4.64, 17.92], [1.94, 3.1, 19.26], [0.0, 2.43, 19.26], [1.94, 4.64, 20.61], [1.94, 1.96, 21.08], [3.87, 1.37, 21.22], [1.94, 3.75, 22.45], [0.0, 3.16, 22.59], [0.0, 0.48, 23.06], [0.0, 2.02, 24.4], [1.94, 2.69, 24.4], [0.0, 0.48, 25.74], [0.0, 3.16, 26.21], [1.94, 3.75, 26.35], [0.0, 1.37, 27.56], [1.94, 1.97, 27.72], [1.94, 4.66, 28.19], [1.93, 3.15, 29.58], [3.87, 2.46, 29.52], [1.94, 4.56, 30.94], [1.93, 1.94, 31.39], [3.87, 1.34, 31.24], [1.93, 6.58, 7.3], [3.87, 7.14, 7.03], [3.87, 9.94, 7.75], [3.87, 8.36, 8.86], [1.94, 7.63, 8.97], [0.0, 9.78, 10.36], [3.87, 7.11, 10.77], [1.94, 6.5, 10.96], [0.0, 8.87, 12.18], [1.94, 8.28, 12.32], [1.94, 5.6, 12.78], [1.94, 7.14, 14.13], [0.0, 7.81, 14.13], [1.94, 5.6, 15.47], [1.94, 8.28, 15.94], [0.0, 8.87, 16.08], [1.94, 6.49, 17.31], [0.0, 7.08, 17.45], [3.87, 9.76, 17.92], [3.87, 8.22, 19.26], [1.94, 7.55, 19.26], [3.87, 9.76, 20.61], [0.0, 7.08, 21.08], [1.94, 6.49, 21.22], [0.0, 8.87, 22.45], [1.94, 8.28, 22.59], [1.94, 5.6, 23.06], [1.94, 7.14, 24.4], [0.0, 7.81, 24.4], [1.94, 5.6, 25.74], [1.94, 8.28, 26.21], [0.0, 8.87, 26.35], [1.94, 6.51, 27.57], [0.0, 7.1, 27.74], [0.01, 9.77, 28.21], [0.01, 8.28, 29.67], [1.94, 7.56, 29.57], [0.01, 9.76, 30.96], [0.0, 6.93, 31.32], [1.94, 6.39, 31.25], [1.95, 1.37, 43.37], [0.01, 3.41, 43.33], [0.01, 1.37, 41.4], [1.95, 3.42, 41.39], [1.95, 1.37, 39.4], [0.01, 3.41, 39.36], [0.01, 1.37, 37.42], [1.95, 3.44, 37.4], [1.95, 1.48, 35.51], [0.01, 3.57, 35.23], [0.02, 1.4, 33.76], [1.95, 3.45, 32.94], [1.95, 17.75, 43.37], [0.01, 19.8, 43.33], [0.01, 17.75, 41.4], [1.95, 19.8, 41.39], [1.95, 17.75, 39.4], [0.01, 19.8, 39.36], [0.01, 17.75, 37.4], [1.95, 19.81, 37.34], [1.95, 17.69, 35.41], [0.02, 19.69, 35.33], [0.01, 17.61, 33.39], [1.96, 19.79, 33.44], [1.95, 13.66, 43.37], [0.01, 15.7, 43.33], [0.01, 13.66, 41.4], [1.95, 15.7, 41.39], [1.95, 13.65, 39.4], [0.01, 15.7, 39.36], [0.01, 13.65, 37.43], [1.95, 15.69, 37.4], [1.95, 13.54, 35.51], [0.01, 15.68, 35.4], [0.01, 13.53, 33.51], [1.95, 15.46, 33.55], [1.95, 9.56, 43.37], [0.01, 11.61, 43.33], [0.01, 9.56, 41.4], [1.95, 11.61, 41.39], [1.95, 9.56, 39.4], [0.01, 11.6, 39.36], [0.01, 9.53, 37.4], [1.95, 11.59, 37.45], [1.95, 9.67, 35.41], [0.01, 11.56, 35.39], [0.01, 9.57, 33.27], [1.94, 11.6, 33.38], [1.95, 5.46, 43.37], [0.01, 7.51, 43.33], [0.01, 5.46, 41.4], [1.95, 7.51, 41.39], [1.95, 5.46, 39.4], [0.01, 7.51, 39.36], [0.01, 5.48, 37.35], [1.95, 7.5, 37.34], [1.95, 5.38, 35.3], [0.01, 7.53, 35.4], [0.01, 5.67, 33.28], [1.94, 7.65, 33.6]], "relaxed_positions_A": [[3.87, 11.7, 7.3], [1.93, 12.26, 7.03], [1.94, 15.06, 7.75], [1.94, 13.48, 8.86], [3.87, 12.75, 8.97], [1.94, 14.9, 10.36], [1.94, 12.23, 10.77], [0.0, 11.62, 10.96], [1.94, 13.99, 12.18], [0.0, 13.4, 12.32], [0.0, 10.72, 12.78], [0.0, 12.26, 14.13], [1.94, 12.93, 14.13], [0.0, 10.72, 15.47], [0.0, 13.4, 15.94], [1.94, 13.99, 16.08], [3.87, 11.61, 17.31], [1.94, 12.2, 17.45], [1.94, 14.88, 17.92], [1.94, 13.34, 19.26], [0.0, 12.67, 19.26], [1.94, 14.88, 20.61], [1.94, 12.2, 21.08], [3.87, 11.61, 21.22], [1.94, 13.99, 22.45], [0.0, 13.4, 22.59], [0.0, 10.72, 23.06], [0.0, 12.26, 24.4], [1.94, 12.93, 24.4], [0.0, 10.72, 25.74], [0.0, 13.4, 26.21], [1.94, 13.99, 26.35], [0.0, 11.63, 27.58], [1.94, 12.22, 27.76], [1.94, 14.9, 28.19], [1.94, 13.49, 29.64], [0.0, 12.74, 29.55], [1.94, 15.0, 30.95], [1.94, 12.21, 31.35], [0.0, 11.62, 31.27], [1.93, 16.82, 7.3], [3.87, 17.38, 7.03], [3.87, 20.18, 7.75], [3.87, 18.6, 8.86], [1.94, 17.87, 8.97], [0.0, 20.02, 10.36], [3.87, 17.35, 10.77], [1.94, 16.74, 10.96], [0.0, 19.11, 12.18], [1.94, 18.52, 12.32], [1.94, 15.84, 12.78], [1.94, 17.38, 14.13], [0.0, 18.05, 14.13], [1.94, 15.84, 15.47], [1.94, 18.52, 15.94], [0.0, 19.11, 16.08], [1.94, 16.73, 17.31], [0.0, 17.32, 17.45], [3.87, 20.0, 17.92], [3.87, 18.46, 19.26], [1.94, 17.79, 19.26], [3.87, 20.0, 20.61], [0.0, 17.32, 21.08], [1.94, 16.73, 21.22], [0.0, 19.11, 22.45], [1.94, 18.52, 22.59], [1.94, 15.84, 23.06], [1.94, 17.38, 24.4], [0.0, 18.05, 24.4], [1.94, 15.84, 25.74], [1.94, 18.52, 26.21], [0.0, 19.11, 26.35], [1.94, 16.75, 27.56], [3.87, 17.33, 27.7], [0.0, 20.02, 28.16], [3.87, 18.54, 29.56], [1.94, 17.83, 29.48], [3.86, 20.04, 30.81], [3.88, 17.4, 31.3], [1.94, 16.83, 31.28], [3.87, 1.46, 7.3], [1.93, 2.02, 7.03], [1.94, 4.82, 7.75], [1.94, 3.24, 8.86], [3.87, 2.51, 8.97], [1.94, 4.66, 10.36], [1.94, 1.99, 10.77], [0.0, 1.38, 10.96], [1.94, 3.75, 12.18], [0.0, 3.16, 12.32], [0.0, 0.48, 12.78], [0.0, 2.02, 14.13], [1.94, 2.69, 14.13], [0.0, 0.48, 15.47], [0.0, 3.16, 15.94], [1.94, 3.75, 16.08], [3.87, 1.37, 17.31], [1.94, 1.96, 17.45], [1.94, 4.64, 17.92], [1.94, 3.1, 19.26], [0.0, 2.43, 19.26], [1.94, 4.64, 20.61], [1.94, 1.96, 21.08], [3.87, 1.37, 21.22], [1.94, 3.75, 22.45], [0.0, 3.16, 22.59], [0.0, 0.48, 23.06], [0.0, 2.02, 24.4], [1.94, 2.69, 24.4], [0.0, 0.48, 25.74], [0.0, 3.16, 26.21], [1.94, 3.75, 26.35], [-0.0, 1.38, 27.55], [1.94, 1.97, 27.72], [1.94, 4.66, 28.2], [1.93, 3.16, 29.56], [3.87, 2.45, 29.51], [1.94, 4.56, 30.97], [1.93, 1.93, 31.35], [3.86, 1.33, 31.24], [1.93, 6.58, 7.3], [3.87, 7.14, 7.03], [3.87, 9.94, 7.75], [3.87, 8.36, 8.86], [1.94, 7.63, 8.97], [0.0, 9.78, 10.36], [3.87, 7.11, 10.77], [1.94, 6.5, 10.96], [0.0, 8.87, 12.18], [1.94, 8.28, 12.32], [1.94, 5.6, 12.78], [1.94, 7.14, 14.13], [0.0, 7.81, 14.13], [1.94, 5.6, 15.47], [1.94, 8.28, 15.94], [0.0, 8.87, 16.08], [1.94, 6.49, 17.31], [0.0, 7.08, 17.45], [3.87, 9.76, 17.92], [3.87, 8.22, 19.26], [1.94, 7.55, 19.26], [3.87, 9.76, 20.61], [0.0, 7.08, 21.08], [1.94, 6.49, 21.22], [0.0, 8.87, 22.45], [1.94, 8.28, 22.59], [1.94, 5.6, 23.06], [1.94, 7.14, 24.4], [0.0, 7.81, 24.4], [1.94, 5.6, 25.74], [1.94, 8.28, 26.21], [0.0, 8.87, 26.35], [1.94, 6.52, 27.57], [0.0, 7.1, 27.73], [0.0, 9.77, 28.2], [0.0, 8.3, 29.63], [1.94, 7.58, 29.53], [0.0, 9.77, 30.97], [0.0, 6.95, 31.29], [1.94, 6.41, 31.24], [1.95, 1.32, 43.36], [0.01, 3.36, 43.32], [0.01, 1.32, 41.39], [1.95, 3.37, 41.38], [1.95, 1.32, 39.38], [0.01, 3.36, 39.35], [0.01, 1.31, 37.41], [1.95, 3.38, 37.39], [1.95, 1.4, 35.5], [0.01, 3.54, 35.23], [0.02, 1.4, 33.75], [1.95, 3.42, 32.88], [1.95, 17.7, 43.36], [0.01, 19.75, 43.32], [0.01, 17.7, 41.39], [1.95, 19.75, 41.38], [1.95, 17.7, 39.38], [0.01, 19.75, 39.35], [0.01, 17.7, 37.39], [1.95, 19.75, 37.35], [1.95, 17.66, 35.38], [0.01, 19.65, 35.31], [0.01, 17.55, 33.38], [1.95, 19.75, 33.42], [1.95, 13.61, 43.36], [0.01, 15.65, 43.32], [0.01, 13.61, 41.39], [1.95, 15.65, 41.38], [1.95, 13.6, 39.38], [0.01, 15.65, 39.35], [0.01, 13.61, 37.4], [1.95, 15.64, 37.38], [1.95, 13.49, 35.47], [0.01, 15.63, 35.37], [0.01, 13.45, 33.47], [1.95, 15.4, 33.51], [1.95, 9.51, 43.36], [0.01, 11.56, 43.32], [0.01, 9.51, 41.39], [1.95, 11.56, 41.38], [1.95, 9.51, 39.38], [0.01, 11.55, 39.35], [0.01, 9.49, 37.39], [1.95, 11.54, 37.44], [1.95, 9.64, 35.37], [0.01, 11.51, 35.36], [0.01, 9.45, 33.21], [1.95, 11.48, 33.32], [1.95, 5.41, 43.36], [0.01, 7.46, 43.32], [0.01, 5.41, 41.39], [1.95, 7.46, 41.38], [1.95, 5.41, 39.38], [0.01, 7.46, 39.35], [0.01, 5.43, 37.36], [1.95, 7.46, 37.34], [1.95, 5.33, 35.3], [0.01, 7.5, 35.39], [0.01, 5.58, 33.25], [1.95, 7.55, 33.61]], "largest_force_eV_per_A": 0.079}, "run_times": ["structure search with the learned potential PET-MAD and D3 (220 atoms): 587 s on 16 vCPUs (AMD EPYC).", "r²SCAN+rVV10 potentials and edges of a bulk crystal in our DFT code (16 atoms): 6 s on 16 vCPUs (AMD EPYC).", "HSE06 band edges of a bulk crystal in our DFT code (16 atoms): 13 s on 16 vCPUs (AMD EPYC).", "r²SCAN+rVV10 relaxation of a slab in our DFT code, 5 runs (60 to 220 atoms): 70 to 1,741 s each on 16 vCPUs (AMD EPYC).", "r²SCAN+rVV10 single point of a slab in our DFT code, 2 runs (220 atoms): 349 to 363 s each on 60 vCPUs (Intel Xeon).", "r²SCAN+rVV10 single point of a slab in our DFT code, 3 runs (60 to 160 atoms): 58 to 184 s each on 16 vCPUs (AMD EPYC)."]}